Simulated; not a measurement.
{"material": "Fd-3m ZnGa₂O₄(100) on Pnnm FeSe₂(101)", "family": "junctions of semiconductors and insulators", "design": {"substrate": "FeSe2", "film": "ZnGa2O4", "fit": 1}, "method": "One abrupt interface between two stoichiometric slabs in vacuum, at 0 K, with the film strained to the substrate. Indices are on the axes of each space group's standard setting. Each crystal was relaxed beforehand in r²SCAN+rVV10 in VASP. The learned potential PET-MAD ranked its faces and endings, and with D3 chose the arrangement, and but for magnetic metals and some other magnets set the film's thinning and inner displacements and each slab's far face, which DFT holds as they are. r²SCAN+rVV10 in our DFT code (PAW, 480 eV, dipole correction) relaxed up to 6 Å on each side of the interface, and the same atoms of each slab alone, for up to three pairs of endings. The values are those of the pair with the highest work of separation less the cost of its two cuts, which is the potential's less what the bare slabs gain in DFT. That pair's bare film is then compared, by its shape, with a table, made once beforehand, of the substrates that this library's calculations relaxed for the same cut of its face. Here the most like of them lies clearly above the lowest in a cell that tiles this one, of those with no more paired anions. So the film is also started from that lowest slab, strained to fit, and relaxed and run in the same way as the search's. It ends 0.64 J/m² lower, so the work of separation, the film's bare levels and the dipole are that film's. The field that carries the film's band edges to the interface in the joined cell is still fitted with the search's own film. Band edges are those of the unstrained bulk crystals in HSE06, plus any spin–orbit shift, lined up by the atoms' potentials in each slab's middle, and followed to the interface along any field there. The spin–orbit shifts of FeSe₂ and ZnGa₂O₄ are from r²SCAN in VASP. For ZnGa₂O₄, VASP's first run ended with a residual of over 0.02 in its density, so the shifts are a second's, which left the kinetic energy's density unmixed.", "check_against_measurements": {"summary": "The valence offsets were compared with published measurements on 103 pairs, whatever face was measured, and the conduction offsets on 40, many of them derived from measured gaps. They were 0.91 and 0.93 eV off (root mean square). Half of the valence offsets were within 0.38 eV, but 19 missed by over 1 eV, and the worst by 3.9 eV. Sorted afterwards, those with a face that is said to be made neutral by a partly filled plane, or with a warning of a field, did no better than predicting no change, and those with a gap of over 6 eV were about 1.2 eV off. The work and the dipole are unchecked. About a fifth of the library was added after this comparison: most of its magnets, ordered alloys and semimetals, every crystal of over 24 atoms, and those with Pr, Nd or a noble gas.", "properties": {"valence offset": {"bar": "missed, with a mean error in a change of 0.92 eV, against a bar of 0.35 and 1.76 for predicting no change", "least_change_taken_as_resolved": "0.95 eV"}, "conduction offset": {"bar": "missed, with a mean error in a change of 0.70 eV, against a bar of 0.35 and 1.42 for predicting no change", "least_change_taken_as_resolved": "0.95 eV"}}}, "known_limit": "Our DFT code often warns that a k-mesh, which is shifted off Γ, lacks the crystal's symmetry. For 107 bulk crystals with that warning, the HSE06 gaps were within 0.1 eV of VASP's. Its effect on the slabs is untested.", "warnings": ["Nothing tests how far the two crystals would react in time, or whether this interface could be grown. Other faces, endings or oxygen contents can give very different values."], "caution": "Some of these results are doubtful; see the notes after them.", "substrate": {"formula": "FeSe2", "space_group": "Pnnm", "lattice_lengths_A": [4.77, 5.745, 3.572], "face": "(101)", "cells_in_the_ending": 1, "outer_planes_before_relaxing": "Se₂, Fe₂ at 0.6 Å, Se₂ at 1.2 Å, Se₂ at 2.9 Å", "on_the_relaxed_bare_face": "each element's outermost atom lies at a depth of 0.0 Å for Se and 0.7 Å for Fe", "hse06_gap_eV": 1.55, "r2scan_rvv10_gap_without_spin_orbit_coupling_eV": 0.79, "spin_orbit_coupling_included": true, "bare_ionisation_energy_eV": 5.48, "bare_electron_affinity_eV": 3.92}, "film": {"formula": "ZnGa2O4", "space_group": "Fd-3m", "lattice_lengths_A": [8.322, 8.322, 8.322], "face": "(100)", "cells_in_the_ending": 1, "outer_planes_before_relaxing": "GaO₂, Zn at 1.1 Å, Ga₂O₄ at 2.2 Å (the cut goes through a plane of Ga₂O₄, and leaves it partly filled, with GaO₂)", "on_the_relaxed_bare_face": "each element's outermost atom lies at a depth of 0.0 Å for O, 1.0 Å for Ga and 1.5 Å for Zn", "note": "The lattice lengths are the unstrained crystal's, and the bare levels the strained film's.", "hse06_gap_eV": 4.41, "r2scan_rvv10_gap_without_spin_orbit_coupling_eV": 3.2, "spin_orbit_coupling_included": true, "bare_ionisation_energy_eV": 8.9, "bare_electron_affinity_eV": 4.48}, "fit": "1 cell of ZnGa₂O₄(100) on 1 of FeSe₂(101), with [01-1] along [010], in 34.2 Å² and 111 atoms; the film is strained by +1.3% and −2.4% in the plane and +0.7% along its normal", "values": {"valence_offset_eV": null, "conduction_offset_eV": null, "work_of_separation_J_per_m2": null, "shortest_distance_across_A": null, "interface_dipole_eV": null, "alignment": null}, "standard_errors": {}, "definitions": {"valence_offset_eV": "The film's valence edge less the substrate's.", "conduction_offset_eV": "The film's conduction edge less the substrate's.", "work_of_separation_J_per_m2": "The energy to part the interface into two relaxed slabs, with the film still strained.", "shortest_distance_across_A": "The shortest distance between an atom of the substrate and one of the film.", "interface_dipole_eV": "How far joining raises the film's levels against the substrate's, from where a common vacuum level puts them."}, "search": ["FeSe₂ ends, before relaxing and in one cell of its face, in Se₂, Fe₂ at 0.6 Å, Se₂ at 1.2 Å, Se₂ at 2.9 Å", "ZnGa₂O₄ ends, before relaxing and in one cell of its face, in GaO₂, Zn at 1.1 Å, Ga₂O₄ at 2.2 Å (the cut goes through a plane of Ga₂O₄, and leaves it partly filled, with GaO₂)"], "other_endings": null, "bonding": null, "structure": {"cell_A": [[5.745, 0.0, 0.0], [0.0, 5.959, 0.0], [0.0, 0.0, 56.0]], "symbols": "Se Se Fe Fe Se Se Se Se Fe Fe Se Se Se Se Fe Fe Se Se Se Se Fe Fe Se Se Se Se Fe Fe Se Se Se Se Fe Fe Se Se Se Se Fe Fe Se Se Se Se Fe Fe Se Se O Ga O Zn O O Ga Ga O O Zn O O Ga Ga O O Zn O O Ga Ga O O Zn O O Ga Ga O O Zn O O Ga Ga O O Zn O O Ga Ga O O Zn O O Ga Ga O O Zn O O Ga Ga O O Zn O Ga O", "substrate_atoms": 48, "positions_from_the_learned_potential_A": [[2.11, 2.13, 7.22], [0.75, 5.12, 7.22], [0.08, 2.99, 7.94], [2.79, 0.01, 7.94], [3.63, 3.77, 8.31], [4.98, 0.79, 8.32], [2.11, 0.09, 10.07], [0.76, 3.07, 10.07], [0.0, 0.93, 10.63], [2.87, 3.91, 10.63], [3.63, 1.74, 11.24], [4.99, 4.72, 11.24], [2.12, 3.93, 12.87], [0.75, 0.95, 12.87], [0.0, 4.74, 13.48], [2.87, 1.76, 13.48], [3.62, 5.56, 14.1], [4.99, 2.58, 14.1], [2.12, 1.79, 15.73], [0.75, 4.77, 15.73], [0.0, 2.6, 16.34], [2.87, 5.58, 16.34], [3.62, 3.42, 16.95], [4.99, 0.44, 16.95], [2.12, 5.61, 18.59], [0.75, 2.63, 18.59], [0.0, 0.46, 19.2], [2.87, 3.44, 19.2], [3.62, 1.28, 19.81], [4.99, 4.26, 19.81], [2.12, 3.47, 21.45], [0.75, 0.49, 21.45], [0.0, 4.28, 22.06], [2.87, 1.3, 22.06], [3.62, 5.1, 22.67], [4.99, 2.12, 22.67], [2.13, 1.33, 24.3], [0.75, 4.31, 24.32], [0.01, 2.14, 24.91], [2.87, 5.12, 24.92], [3.62, 2.95, 25.52], [4.99, 5.91, 25.56], [2.11, 5.19, 27.2], [0.77, 2.15, 27.1], [5.67, 0.06, 27.84], [2.89, 2.96, 27.74], [3.51, 0.76, 28.45], [5.0, 3.82, 28.48], [4.31, 1.86, 48.78], [4.97, 0.4, 48.17], [5.69, 4.75, 48.27], [4.37, 3.29, 47.57], [2.53, 0.33, 46.59], [5.72, 0.53, 46.38], [1.2, 4.85, 46.56], [1.42, 1.83, 46.25], [0.07, 3.27, 46.21], [2.63, 3.39, 46.47], [4.04, 0.44, 45.29], [1.4, 2.05, 44.33], [1.33, 4.76, 44.46], [2.77, 3.46, 44.33], [5.66, 3.39, 44.29], [4.2, 4.77, 44.22], [4.18, 2.07, 44.21], [1.32, 0.38, 43.29], [5.51, 3.42, 42.32], [2.88, 3.43, 42.32], [4.2, 1.93, 42.22], [4.19, 4.91, 42.22], [2.88, 0.45, 42.12], [5.51, 0.44, 42.12], [1.32, 3.42, 41.14], [4.19, 5.05, 40.23], [4.2, 1.8, 40.23], [5.63, 0.44, 40.12], [2.76, 0.44, 40.12], [1.33, 1.8, 40.02], [1.32, 5.05, 40.02], [4.19, 3.42, 39.11], [2.63, 0.44, 38.13], [0.01, 0.45, 38.13], [1.32, 4.91, 38.03], [1.32, 1.93, 38.03], [0.01, 3.43, 37.93], [2.63, 3.42, 37.93], [4.19, 0.44, 36.95], [1.32, 2.07, 36.04], [1.33, 4.78, 36.04], [2.76, 3.42, 35.93], [5.63, 3.42, 35.93], [4.2, 4.78, 35.83], [4.19, 2.07, 35.83], [1.27, 0.44, 34.95], [5.49, 3.42, 33.93], [2.91, 3.43, 33.92], [4.22, 1.92, 33.85], [4.2, 4.93, 33.87], [2.88, 0.45, 33.8], [5.49, 0.44, 33.69], [1.32, 3.53, 32.84], [4.13, 5.05, 31.79], [4.12, 1.74, 31.78], [5.61, 0.33, 31.6], [2.65, 0.44, 31.9], [1.26, 1.86, 31.73], [1.33, 5.1, 31.72], [3.73, 3.42, 30.86], [0.26, 0.66, 29.69], [0.88, 2.36, 29.93], [2.34, 3.32, 29.56]], "relaxed_positions_A": [[2.11, 2.13, 7.22], [0.75, 5.12, 7.22], [0.08, 2.99, 7.94], [2.79, 0.01, 7.94], [3.63, 3.77, 8.31], [4.98, 0.79, 8.32], [2.11, 0.09, 10.07], [0.76, 3.07, 10.07], [0.0, 0.93, 10.63], [2.87, 3.91, 10.63], [3.63, 1.74, 11.24], [4.99, 4.72, 11.24], [2.12, 3.93, 12.87], [0.75, 0.95, 12.87], [0.0, 4.74, 13.48], [2.87, 1.76, 13.48], [3.62, 5.56, 14.1], [4.99, 2.58, 14.1], [2.12, 1.79, 15.73], [0.75, 4.77, 15.73], [0.0, 2.6, 16.34], [2.87, 5.58, 16.34], [3.62, 3.42, 16.95], [4.99, 0.44, 16.95], [2.12, 5.61, 18.59], [0.75, 2.63, 18.59], [0.0, 0.46, 19.2], [2.87, 3.44, 19.2], [3.62, 1.28, 19.81], [4.99, 4.26, 19.81], [2.12, 3.47, 21.45], [0.75, 0.49, 21.45], [0.0, 4.28, 22.06], [2.87, 1.3, 22.06], [3.62, 5.1, 22.67], [4.99, 2.12, 22.67], [2.13, 1.33, 24.3], [0.75, 4.32, 24.31], [-0.0, 2.14, 24.92], [2.87, 5.13, 24.92], [3.62, 2.97, 25.53], [4.99, 5.93, 25.56], [2.11, 5.2, 27.2], [0.78, 2.15, 27.09], [5.68, 0.07, 27.81], [2.89, 2.98, 27.73], [3.53, 0.8, 28.43], [4.99, 3.84, 28.46], [4.31, 1.87, 48.79], [4.98, 0.42, 48.18], [5.7, 4.76, 48.28], [4.38, 3.3, 47.58], [2.54, 0.34, 46.6], [5.72, 0.54, 46.39], [1.2, 4.86, 46.57], [1.42, 1.85, 46.26], [0.07, 3.29, 46.22], [2.64, 3.4, 46.48], [4.05, 0.45, 45.3], [1.41, 2.06, 44.34], [1.33, 4.77, 44.47], [2.78, 3.47, 44.34], [5.67, 3.41, 44.3], [4.2, 4.78, 44.23], [4.19, 2.09, 44.21], [1.33, 0.39, 43.3], [5.51, 3.43, 42.33], [2.89, 3.44, 42.33], [4.2, 1.95, 42.23], [4.2, 4.93, 42.23], [2.89, 0.46, 42.13], [5.51, 0.45, 42.13], [1.33, 3.44, 41.15], [4.2, 5.06, 40.24], [4.2, 1.81, 40.24], [5.64, 0.46, 40.13], [2.76, 0.46, 40.13], [1.33, 1.81, 40.03], [1.32, 5.06, 40.03], [4.2, 3.44, 39.12], [2.64, 0.45, 38.14], [0.01, 0.46, 38.14], [1.33, 4.93, 38.04], [1.33, 1.95, 38.04], [0.01, 3.44, 37.94], [2.64, 3.43, 37.94], [4.2, 0.46, 36.96], [1.32, 2.08, 36.05], [1.33, 4.79, 36.05], [2.76, 3.44, 35.94], [5.64, 3.44, 35.94], [4.21, 4.79, 35.84], [4.2, 2.08, 35.84], [1.27, 0.46, 34.93], [5.5, 3.44, 33.95], [2.91, 3.44, 33.95], [4.23, 1.94, 33.84], [4.21, 4.94, 33.87], [2.88, 0.47, 33.81], [5.48, 0.45, 33.72], [1.33, 3.53, 32.83], [4.13, 5.06, 31.82], [4.12, 1.76, 31.8], [5.61, 0.34, 31.58], [2.65, 0.46, 31.9], [1.26, 1.87, 31.75], [1.33, 5.12, 31.75], [3.77, 3.44, 30.81], [0.25, 0.68, 29.71], [0.91, 2.35, 29.93], [2.33, 3.35, 29.57]], "largest_force_eV_per_A": 0.064}, "notes_on_the_results": {"warnings": ["ZnGa₂O₄'s bare levels, and so the dipole, are those of its partly filled plane, and may be far from a real surface's. So may the line-up, where the crystals hardly bond.", "Alone, the slab of ZnGa₂O₄ has rearranged, moving an atom of O by 2.9 Å. Its bare levels are that slab's, and the work is measured against it.", "The joined cell is the search's own, and wasn't started again from the lower bare film, so it may not be the lowest. A lower one would have a higher work, and could have another line-up and dipole.", "The comparison with measurements had each search's own bare slabs and joined cell, so it doesn't test a work that is found this way.", "The comparison with measurements had no search of the whole zone, and took every spin–orbit shift from r²SCAN, so it doesn't test how the edges of FeSe₂ are found here."], "why_null": "Values of valence_offset_eV, conduction_offset_eV, work_of_separation_J_per_m2, shortest_distance_across_A, interface_dipole_eV, alignment, other_endings and bonding that aren't known to be sound are left out."}, "run_times": ["structure search with the learned potential PET-MAD and D3 (111 atoms): 321 s on 16 vCPUs (AMD EPYC).", "r²SCAN+rVV10 potentials and edges of a bulk crystal in our DFT code, 2 runs (6 to 14 atoms): 4 to 6 s each on 16 vCPUs (AMD EPYC).", "HSE06 band edges of a bulk crystal in our DFT code, 2 runs (6 to 14 atoms): 12 to 18 s each on 16 vCPUs (AMD EPYC, Intel Xeon).", "r²SCAN+rVV10 relaxation of a slab in our DFT code, 5 runs (48 to 111 atoms): 81 to 1,622 s each on 16 vCPUs (AMD EPYC, Intel Xeon).", "r²SCAN+rVV10 single point of a slab in our DFT code, 5 runs (48 to 111 atoms): 21 to 298 s each on 16 vCPUs (AMD EPYC, Intel Xeon).", "r²SCAN+rVV10 relaxation of the film that starts from the table's slab in our DFT code (63 atoms): 204 s on 16 vCPUs (Intel Xeon).", "r²SCAN+rVV10 single point of the film that starts from the table's slab in our DFT code (63 atoms): 70 s on 16 vCPUs (Intel Xeon).", "HSE06 band edges of FeSe₂, at listed points and over the zone, in our DFT code (6 atoms): 11 s on 16 vCPUs (AMD EPYC).", "HSE06 band edges of ZnGa₂O₄, at listed points and over the zone, in our DFT code (14 atoms): 19 s on 16 vCPUs (AMD EPYC)."]}